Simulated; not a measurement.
{"formula": "InGeF5", "space_group": "Immm", "property": "dielectric response", "method": {"name": "r²SCAN perturbation theory, at 0 K", "program": "dft", "known_error": "In our tests against measurements, in r²SCAN, electronic permittivities of main-group and closed-shell compounds were typically 4% too high (65 crystals)."}, "notes": ["The indices and the reflectance, at normal incidence, hold well below the gap and above the vibrations, and the polarisability is by Clausius and Mossotti's relation. A single permittivity is a mean over directions, and the single index and the reflectance follow from the mean electronic permittivity. The principal indices are listed lowest first, and the birefringence is their spread.", "Tensors have x along a and y in the plane of a and b, and a Born tensor is that of the atom at its site's listed position, with a row for each direction of the field. An element's sites are numbered in the structure's order.", "The listed frequencies are harmonic, at Γ and transverse, with each degenerate set given once, and a negative one is imaginary. Stability away from Γ wasn't calculated.", "The remaining notes are on the crystal's structure and ground state.", "The gap of a halide in r²SCAN is typically 25 to 35% too narrow, by our tests."], "structure": {"cell": {"a": 4.098, "b": 6.768, "c": 8.292}, "sites": [["In", "2a", 0, 0, 0], ["Ge", "2c", 0.5, 0.5, 0], ["F", "2b", 0, 0.5, 0.5], ["F", "4g", 0, 0.307, 0], ["F", "4i", 0, 0, 0.2502]], "relaxed_in": "r²SCAN", "starting_structure": "a guess, made by putting other elements into a known structure and scaling its cell"}, "values": {"static_permittivity": null, "electronic_permittivity": 2.65, "ionic_permittivity": null, "refractive_index": 1.63, "principal_refractive_indices": [1.572, 1.646, 1.661], "birefringence": 0.089, "reflectance_below_the_gap": 0.057, "electronic_polarisability_Å3_per_formula_unit": 9.73, "static_permittivity_tensor": null, "electronic_permittivity_tensor": [[2.71, 0, 0], [0, 2.47, 0], [0, 0, 2.76]], "born_charges_e": [{"site": "In", "mean": 3.51, "tensor": [[3.24, 0, 0], [0, 3.63, 0], [0, 0, 3.67]]}, {"site": "Ge", "mean": 3.19, "tensor": [[3.7, 0, 0], [0, 1.8, 0], [0, 0, 4.06]]}, {"site": "F1", "mean": -1.24, "tensor": [[-1.97, 0, 0], [0, -0.99, 0], [0, 0, -0.76]]}, {"site": "F2", "mean": -1.42, "tensor": [[-1.98, 0, 0], [0, -1.7, 0], [0, 0, -0.57]]}, {"site": "F3", "mean": -1.31, "tensor": [[-0.51, 0, 0], [0, -0.52, 0], [0, 0, -2.91]]}], "infrared_active_frequencies_cm-1": [-206, 16, 78, 80, 91, 136, 163, 183, 208, 368, 408, 594], "permittivity_that_each_adds": null, "other_optical_frequencies_cm-1": [15, 123, 140, 194, 389, 516], "highest_polar_longitudinal_frequency_cm-1": 634}, "ground_state": {"method": "r²SCAN", "program": "dft", "energy_above_hull_meV_per_atom": 145, "magnetic_order": "none"}, "notes_on_the_results": {"notes": ["Light that passes straight through the layers has indices of 1.646 and 1.661, which differ by 0.015.", "The static permittivity is too unsure to count as a result. A vibration at Γ is imaginary, at 206i cm⁻¹, so in r²SCAN the crystal would distort, unless zero-point motion or heat holds it. The ions' response holds only at a minimum. Moving the atoms along the vibration at 206i cm⁻¹ would lower the space group to Imm2. From the electrons and the real vibrations alone, the static permittivity would be 6.84 along a, 148 along b and 25.7 along c, with a mean of 60.3. That leaves out a polar vibration that came out imaginary or at zero, so a real crystal's value may be far higher for a field along that vibration's dipole.", "The lowest optical vibration's kinetic energy is 63% F and 36% Ge, and the highest one's 90% F and 10% In.", "By site, the lowest vibration's kinetic energy is 60% F2 and 36% Ge.", "The structure's symmetry forbids piezoelectricity."]}, "run_times": {"this_property": ["r²SCAN DFPT Γ-point phonons, permittivity and Born charges with their ground state (7 atoms, 96 k-points, further k-points of its own for the field's response): 27 s on 16 vCPUs (Intel Xeon)."]}}